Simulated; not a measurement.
{"series": "Local modes of Al_La–v_O in hexagonal La₂O₃, by charge", "what_changes": "the charge", "about": "These values are gathered from the members' own records, and the series may have further members that aren't given here. A pair of members is compared in the methods that have both. The methods disagree on it if two put it in opposite orders, each by more than any stated margin, and it's otherwise too close to tell if one is within that margin. Signs are counted likewise. A percentage is null where the mean size is within the margin. Agreement between methods doesn't show that they're right.", "quantities": [{"quantity": "the harmonic wavenumber of the highest local vibrational mode of the defect's light atoms and their neighbours, in cm⁻¹", "methods_and_checks": ["Plane-wave PAW DFT in VASP, by finite displacements, in cells of 64 to 224 sites. Each method relaxes the defect itself, on one fixed lattice. A mode counts as local only outside the host's phonon bands, so a defect with none may still vibrate faster than one whose mode lies in a gap between them. Another method's value is for the mode that is highest in r²SCAN, though it may not be that method's own highest. It's r²SCAN's value times their ratio, which may be from a smaller cell or fewer k-points. A small v is a vacancy. For modes of heavier atoms, r²SCAN passed a check against 45 measured lines in semiconductors, with none in an oxide. It found no mode for one. Its harmonic values of the rest were 2.0% off on average and 9% at worst, and its changes between defects in one host were 8% off, with the right sign in 269 of the 270 that were over 3%. HSE06 was about 2% off, and PBEsol and RPBE 3 to 4% too low."], "members": [{"member": "-1", "note": "In r²SCAN it lies 6% above the host's phonon bands. The light atom with the largest share is Al (29%), which is nearest to O at 1.84 Å and O at 1.85 Å.", "r²SCAN": 587.0, "HSE06": 582.0, "PBEsol": 553.0, "RPBE": 553.0}, {"member": "0", "note": "In r²SCAN it lies 5% above the host's phonon bands, but so near them that the longest longitudinal optical waves, which the cell lacks, may reach it. The light atom with the largest share is Al (12%), which is nearest to O at 1.85 Å and O at 1.85 Å.", "r²SCAN": 580.0, "HSE06": 579.0, "PBEsol": 547.0, "RPBE": 554.0}, {"member": "+1", "note": "In r²SCAN it lies 21% above the host's phonon bands. The light atom with the largest share is Al (43%), which is nearest to O at 1.80 Å and O at 1.80 Å.", "r²SCAN": 668.0, "HSE06": 668.0, "PBEsol": 642.0, "RPBE": 646.0}, {"member": "+2", "note": "In r²SCAN it lies 20% above the host's phonon bands. The light atom with the largest share is Al (28%), which is nearest to O at 1.80 Å and O at 1.81 Å.", "r²SCAN": 664.0, "PBEsol": 638.0, "RPBE": 642.0}], "agreement": {"margin": 10.0, "all methods": {"on_each_member's_sign": {"agree": 4, "disagree": 0}, "on_each_pair's_order": {"agree": 4, "disagree": 0, "too_close_to_tell": 2}}, "PBEsol against r²SCAN": {"on_each_member's_sign": {"agree": 4, "disagree": 0}, "on_each_pair's_order": {"agree": 4, "disagree": 0, "too_close_to_tell": 2}, "mean_difference": -29.8, "mean_absolute_difference_as_percent_of_the_mean_size": 4.8, "mean_absolute_difference_in_changes_between_members_as_percent_of_their_mean_size": 9.1}, "RPBE against r²SCAN": {"on_each_member's_sign": {"agree": 4, "disagree": 0}, "on_each_pair's_order": {"agree": 4, "disagree": 0, "too_close_to_tell": 2}, "mean_difference": -26.0, "mean_absolute_difference_as_percent_of_the_mean_size": 4.2, "mean_absolute_difference_in_changes_between_members_as_percent_of_their_mean_size": 11.7}, "HSE06 against r²SCAN": {"on_each_member's_sign": {"agree": 3, "disagree": 0}, "on_each_pair's_order": {"agree": 2, "disagree": 0, "too_close_to_tell": 1}, "mean_difference": -2.0, "mean_absolute_difference_as_percent_of_the_mean_size": 0.3, "mean_absolute_difference_in_changes_between_members_as_percent_of_their_mean_size": 5.7}}}]}